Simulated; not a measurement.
{"series": "A film of polar (Pca2₁) Hf₀.₅Zr₀.₅O₂ (001), 8 cation planes thick, at the polar bulk's lattice, between Co-ended CoSi₂(001) electrodes, polarised upwards, with one O moved from the film's outermost layer into the electrode", "what_changes": "the defect's depth, from the bottom", "about": "These values are gathered from the members' own records, and the series may have further members that aren't given here. A pair of members is compared in the methods that have both. The methods disagree on it if two put it in opposite orders, each by more than any stated margin, and it's otherwise too close to tell if one is within that margin. Signs are counted likewise. A percentage is null where the mean size is within the margin. Agreement between methods doesn't show that they're right.", "quantities": [{"quantity": "the energy to make the defect, in eV", "methods_and_checks": ["Each is a shorted, periodic stack at 0 K, relaxed in r²SCAN+rVV10 in VASP from one domain, with interfaces that the learned potential PET-MAD proposed. The other methods are single points on that structure. The electrodes are strained onto the film, by amounts and in cells that can differ between members. An alloy is one ordered arrangement. A stack with an electrode of pure Fe, Co or Ni has collinear spin, and any other has no spin, even if it's magnetic. A defect can trade electrons with the electrodes, and a charged one is then a sheet of charge, which can cost more than a dilute one would. Against measurements of which electrode takes more oxygen from Hf₀.₅Zr₀.₅O₂, three of four pairs are in the right order, which just misses our mark. TiN rightly comes before RuO₂, Mo and Pt, but W wrongly comes after Pt, by 0.3 eV (9%). Faces of nearly the same energy can have very different barriers, and the search can miss a lower one. Between HfO₂, Hf₀.₅Zr₀.₅O₂ and ZrO₂ on one electrode, beyond the usual shift between those films, 30% of the barriers differed by over 0.25 eV (14% of their mean), and the worst by 2.5 eV, which can reverse the change on switching. So such a difference may come from the face that was found, and not from the film or electrode."], "members": [{"member": "at the bottom face", "note": "There is one in 53 Å², and the emptied site is -1.3 Å above the bottom cation plane and the atom is -3.2 Å above the bottom cation plane. It has doubts on a distorted electrode.", "r²SCAN+rVV10": 2.77, "PBEsol": 2.52, "LDA": 2.39, "RPBE": 2.95}, {"member": "at the top face", "note": "There is one in 53 Å², and the emptied site is 17.5 Å above the bottom cation plane and the atom is 21.8 Å above the bottom cation plane.", "r²SCAN+rVV10": 3.61, "PBEsol": 3.31, "LDA": 3.34, "RPBE": 3.26}], "agreement": {"margin": 0.05, "all methods": {"on_each_member's_sign": {"agree": 2, "disagree": 0}, "on_each_pair's_order": {"agree": 1, "disagree": 0}}, "PBEsol against r²SCAN+rVV10": {"on_each_member's_sign": {"agree": 2, "disagree": 0}, "on_each_pair's_order": {"agree": 1, "disagree": 0}, "mean_difference": -0.275, "mean_absolute_difference_as_percent_of_the_mean_size": 8.6, "mean_absolute_difference_in_changes_between_members_as_percent_of_their_mean_size": 6.0}, "LDA against r²SCAN+rVV10": {"on_each_member's_sign": {"agree": 2, "disagree": 0}, "on_each_pair's_order": {"agree": 1, "disagree": 0}, "mean_difference": -0.325, "mean_absolute_difference_as_percent_of_the_mean_size": 10.2, "mean_absolute_difference_in_changes_between_members_as_percent_of_their_mean_size": 13.1}, "RPBE against r²SCAN+rVV10": {"on_each_member's_sign": {"agree": 2, "disagree": 0}, "on_each_pair's_order": {"agree": 1, "disagree": 0}, "mean_difference": -0.085, "mean_absolute_difference_as_percent_of_the_mean_size": 8.3, "mean_absolute_difference_in_changes_between_members_as_percent_of_their_mean_size": 63.1}}}]}